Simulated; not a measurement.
{"series": "Ordered monolayers: R = 11-hydroxyundecyl; R–PO(OH)₂ → RPO₃H* + ½ H₂", "what_changes": "the face", "about": "These values are gathered from the members' own records, and the series may have further members that aren't given here. A pair of members is compared in the methods that have both. The methods disagree on it if two put it in opposite orders, each by more than any stated margin, and it's otherwise too close to tell if one is within that margin. Signs are counted likewise. A percentage is null where the mean size is within the margin. Agreement between methods doesn't show that they're right.", "quantities": [{"quantity": "the energy of the equation, per molecule, in eV", "methods_and_checks": ["Plane-wave PAW DFT in VASP 6.6.1, at 0 K with no vibrations. rev-vdW-DF2 relaxed the structures, and r²SCAN+rVV10, optB88-vdW and BEEF-vdW are single points on those. Each member's value is that of its density nearest to close packing, of up to three, leaving out any so crowded that a sparser layer is over 0.1 eV lower per molecule and lower even per area, and if possible any with an unbound molecule. Its note gives that density, which also moves its values. These calculations missed our marks against measured monolayers, as their changes of work function are off by 69 to 87%, mostly too negative, and their energies are unchecked. A second, harder search of 55 random layers found a packing over 0.1 eV lower for 3 of them, by up to 0.3 eV (16%). It moved their changes of work function, which depend strongly on the packing, by about 0.14 eV (12%) on average, and by up to 1.6 eV."], "members": [{"member": "bare Ag(111)", "note": "At 4.63 molecules per nm².", "rev-vdW-DF2": -1.98, "r²SCAN+rVV10": -2.33, "optB88-vdW": -2.55, "BEEF-vdW": -1.32}, {"member": "bare Al(111)", "note": "At 4.84 molecules per nm². This slab is thin: in single points with six more planes, three layers bound 0.05 to 0.14 eV (3 to 4%) more weakly, and their changes of work function were up to 0.1 eV (8%) more negative. ", "rev-vdW-DF2": -3.33, "r²SCAN+rVV10": -3.41, "optB88-vdW": -3.91, "BEEF-vdW": -2.75}, {"member": "bare Au(111)", "note": "At 4.58 molecules per nm².", "rev-vdW-DF2": -1.39, "r²SCAN+rVV10": -1.58, "optB88-vdW": -1.91, "BEEF-vdW": -0.72}, {"member": "bare Co(0001)", "note": "At 4.76 molecules per nm².", "rev-vdW-DF2": -2.66, "r²SCAN+rVV10": -2.79, "optB88-vdW": -3.13, "BEEF-vdW": -2.03}, {"member": "bare Ir(111)", "note": "At 4.49 molecules per nm². ", "rev-vdW-DF2": -2.17, "r²SCAN+rVV10": -2.42, "optB88-vdW": -2.64, "BEEF-vdW": -1.51}, {"member": "bare Mo(110)", "note": "At 4.77 molecules per nm².", "rev-vdW-DF2": -3.78, "r²SCAN+rVV10": -4.05, "optB88-vdW": -4.28, "BEEF-vdW": -3.09}, {"member": "bare Ni(111)", "note": "At 4.81 molecules per nm².", "rev-vdW-DF2": -2.42, "r²SCAN+rVV10": -2.81, "optB88-vdW": -2.93, "BEEF-vdW": -1.89}, {"member": "bare NiAl(110)", "note": "At 4.33 molecules per nm².", "rev-vdW-DF2": -3.29, "r²SCAN+rVV10": -3.34, "optB88-vdW": -3.86, "BEEF-vdW": -2.91}, {"member": "bare Pt(111)", "note": "At 5.00 molecules per nm². One of the face's Pt has moved by 1.0 Å under the layer, and the values include that change of the face.", "rev-vdW-DF2": -1.73, "r²SCAN+rVV10": -2.03, "optB88-vdW": -2.28, "BEEF-vdW": -0.87}, {"member": "bare Rh(111)", "note": "At 4.60 molecules per nm².", "rev-vdW-DF2": -2.41, "r²SCAN+rVV10": -2.69, "optB88-vdW": -2.94, "BEEF-vdW": -1.75}, {"member": "bare RuAl(110)", "note": "At 3.99 molecules per nm².", "rev-vdW-DF2": -2.82, "r²SCAN+rVV10": -2.94, "optB88-vdW": -3.35, "BEEF-vdW": -2.18}, {"member": "bare Ta(110)", "note": "At 4.35 molecules per nm².", "rev-vdW-DF2": -3.98, "r²SCAN+rVV10": -4.2, "optB88-vdW": -4.52, "BEEF-vdW": -3.53}, {"member": "bare TiN(100)", "note": "At 4.48 molecules per nm².", "rev-vdW-DF2": -4.02, "r²SCAN+rVV10": -4.4, "optB88-vdW": -4.63, "BEEF-vdW": -3.37}, {"member": "bare W(110)", "note": "At 4.72 molecules per nm². ", "rev-vdW-DF2": -3.78, "r²SCAN+rVV10": -4.02, "optB88-vdW": -4.25, "BEEF-vdW": -3.08}], "agreement": {"margin": 0.1, "all methods": {"on_each_member's_sign": {"agree": 14, "disagree": 0}, "on_each_pair's_order": {"agree": 84, "disagree": 1, "too_close_to_tell": 6}}, "r²SCAN+rVV10 against rev-vdW-DF2": {"on_each_member's_sign": {"agree": 14, "disagree": 0}, "on_each_pair's_order": {"agree": 84, "disagree": 0, "too_close_to_tell": 7}, "mean_difference": -0.232, "mean_absolute_difference_as_percent_of_the_mean_size": 8.2, "mean_absolute_difference_in_changes_between_members_as_percent_of_their_mean_size": 12.4}, "optB88-vdW against rev-vdW-DF2": {"on_each_member's_sign": {"agree": 14, "disagree": 0}, "on_each_pair's_order": {"agree": 86, "disagree": 0, "too_close_to_tell": 5}, "mean_difference": -0.53, "mean_absolute_difference_as_percent_of_the_mean_size": 18.7, "mean_absolute_difference_in_changes_between_members_as_percent_of_their_mean_size": 5.0}, "BEEF-vdW against rev-vdW-DF2": {"on_each_member's_sign": {"agree": 14, "disagree": 0}, "on_each_pair's_order": {"agree": 87, "disagree": 0, "too_close_to_tell": 4}, "mean_difference": 0.626, "mean_absolute_difference_as_percent_of_the_mean_size": 22.0, "mean_absolute_difference_in_changes_between_members_as_percent_of_their_mean_size": 12.0}}}, {"quantity": "the change of work function, in eV"}]}